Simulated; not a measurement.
{"series": "The wires of RuAl (CsCl type) along [100]", "what_changes": "the diameter, and with it the cross-section's shape and any surplus element", "about": "These values are gathered from the members' own records, and the series may have further members that aren't given here. A pair of members is compared in the methods that have both. The methods disagree on it if two put it in opposite orders, each by more than any stated margin, and it's otherwise too close to tell if one is within that margin. Signs are counted likewise. A percentage is null where the mean size is within the margin. Agreement between methods doesn't show that they're right.", "quantities": [{"quantity": "the ballistic conductance per area along [100], in 1/(fΩ m²)", "methods_and_checks": [{"for": ["0.48 nm, of Al2Ru2", "1.17 nm, of Al12Ru12", "1.47 nm, of Al19Ru19"], "about": "Plane-wave DFT in VASP, for perfect, free-standing cuts through the crystal, relaxed in r²SCAN in their shortest repeat, and scaled to each other method's lattice. PBEsol+SOC has spin–orbit coupling. Sizes are nominal. The ballistic conductance counts the open channels at 300 K, and isn't a resistivity. It hasn't been checked against measurements."}, {"for": ["0.58 nm, of Al3Ru3", "0.82 nm, of Al6Ru6", "0.95 nm, of Al8Ru8", "1.84 nm, of Al30Ru30"], "about": "Plane-wave DFT in VASP, for perfect, free-standing cuts through the crystal, relaxed in r²SCAN in their shortest repeat, and scaled to each other method's lattice. Sizes are nominal. The ballistic conductance counts the open channels at 300 K, and isn't a resistivity. It hasn't been checked against measurements."}], "members": [{"member": "0.48 nm, of Al2Ru2", "note": "In r²SCAN a start from larger moments didn't settle or gave no result.", "r²SCAN": 1.7, "PBEsol": 1.72, "RPBE": 1.66, "PBEsol+SOC": 1.72}, {"member": "0.58 nm, of Al3Ru3", "note": "It has moments in r²SCAN, unlike the bulk in these runs. r²SCAN tends to overestimate a metal's moments, so they may be too large or spurious.", "r²SCAN": 1.4, "PBEsol": 1.61, "RPBE": 1.37}, {"member": "0.82 nm, of Al6Ru6", "note": "It has moments in r²SCAN, unlike the bulk in these runs. r²SCAN tends to overestimate a metal's moments, so they may be too large or spurious. The methods differ by over half on the largest moment, which is part of their spread.", "r²SCAN": 0.8, "PBEsol": 1.19, "RPBE": 1.12}, {"member": "0.95 nm, of Al8Ru8", "note": "It has moments in r²SCAN, unlike the bulk in these runs. r²SCAN tends to overestimate a metal's moments, so they may be too large or spurious. The methods differ by over half on the largest moment, which is part of their spread.", "r²SCAN": 1.2, "PBEsol": 1.41, "RPBE": 1.38}, {"member": "1.17 nm, of Al12Ru12", "note": "It has moments in r²SCAN, unlike the bulk in these runs. r²SCAN tends to overestimate a metal's moments, so they may be too large or spurious. The methods differ by over half on the largest moment, which is part of their spread.", "r²SCAN": 1.01, "PBEsol": 1.07, "RPBE": 1.0, "PBEsol+SOC": 0.99}, {"member": "1.47 nm, of Al19Ru19", "note": "It has moments in r²SCAN, unlike the bulk in these runs. r²SCAN tends to overestimate a metal's moments, so they may be too large or spurious. The methods differ by over half on the largest moment, which is part of their spread. In RPBE two starts ended in different states of the spins. ", "r²SCAN": 0.943, "PBEsol": 1.03, "RPBE": 0.972, "PBEsol+SOC": 1.0}, {"member": "1.84 nm, of Al30Ru30", "note": "It has moments in r²SCAN, unlike the bulk in these runs. r²SCAN tends to overestimate a metal's moments, so they may be too large or spurious. The methods differ by over half on the largest moment, which is part of their spread.", "r²SCAN": 0.957, "PBEsol": 1.01, "RPBE": 0.988}], "agreement": {"margin": 0.04, "all methods": {"on_each_member's_sign": {"agree": 7, "disagree": 0}, "on_each_pair's_order": {"agree": 14, "disagree": 3, "too_close_to_tell": 4}}, "PBEsol against r²SCAN": {"on_each_member's_sign": {"agree": 7, "disagree": 0}, "on_each_pair's_order": {"agree": 16, "disagree": 3, "too_close_to_tell": 2}, "mean_difference": 0.147, "mean_absolute_difference_as_percent_of_the_mean_size": 12.9, "mean_absolute_difference_in_changes_between_members_as_percent_of_their_mean_size": 40.8}, "RPBE against r²SCAN": {"on_each_member's_sign": {"agree": 7, "disagree": 0}, "on_each_pair's_order": {"agree": 14, "disagree": 3, "too_close_to_tell": 4}, "mean_difference": 0.0686, "mean_absolute_difference_as_percent_of_the_mean_size": 8.0, "mean_absolute_difference_in_changes_between_members_as_percent_of_their_mean_size": 40.0}, "PBEsol+SOC against r²SCAN": {"on_each_member's_sign": {"agree": 3, "disagree": 0}, "on_each_pair's_order": {"agree": 2, "disagree": 0, "too_close_to_tell": 1}, "mean_difference": 0.019, "mean_absolute_difference_as_percent_of_the_mean_size": 2.7, "mean_absolute_difference_in_changes_between_members_as_percent_of_their_mean_size": 10.2}}}, {"quantity": "the excess energy over the bulk and any surplus element, for the nominal surface, in J/m²", "methods_and_checks": [{"for": ["0.48 nm, of Al2Ru2", "1.17 nm, of Al12Ru12", "1.47 nm, of Al19Ru19"], "about": "Plane-wave DFT in VASP, for perfect, free-standing cuts through the crystal, relaxed in r²SCAN in their shortest repeat, and scaled to each other method's lattice. PBEsol+SOC has spin–orbit coupling. Sizes are nominal. The ballistic conductance counts the open channels at 300 K, and isn't a resistivity. It hasn't been checked against measurements."}, {"for": ["0.58 nm, of Al3Ru3", "0.82 nm, of Al6Ru6", "0.95 nm, of Al8Ru8", "1.84 nm, of Al30Ru30"], "about": "Plane-wave DFT in VASP, for perfect, free-standing cuts through the crystal, relaxed in r²SCAN in their shortest repeat, and scaled to each other method's lattice. Sizes are nominal. The ballistic conductance counts the open channels at 300 K, and isn't a resistivity. It hasn't been checked against measurements."}], "members": [{"member": "0.48 nm, of Al2Ru2", "note": "In r²SCAN a start from larger moments didn't settle or gave no result.", "r²SCAN": 2.77, "PBEsol": 2.88, "RPBE": 2.33}, {"member": "0.58 nm, of Al3Ru3", "note": "It has moments in r²SCAN, unlike the bulk in these runs. r²SCAN tends to overestimate a metal's moments, so they may be too large or spurious.", "r²SCAN": 2.83, "PBEsol": 2.96, "RPBE": 2.4}, {"member": "0.82 nm, of Al6Ru6", "note": "It has moments in r²SCAN, unlike the bulk in these runs. r²SCAN tends to overestimate a metal's moments, so they may be too large or spurious. The methods differ by over half on the largest moment, which is part of their spread.", "r²SCAN": 2.75, "PBEsol": 2.86, "RPBE": 2.33}, {"member": "0.95 nm, of Al8Ru8", "note": "It has moments in r²SCAN, unlike the bulk in these runs. r²SCAN tends to overestimate a metal's moments, so they may be too large or spurious. The methods differ by over half on the largest moment, which is part of their spread.", "r²SCAN": 2.76, "PBEsol": 2.88, "RPBE": 2.34}, {"member": "1.17 nm, of Al12Ru12", "note": "It has moments in r²SCAN, unlike the bulk in these runs. r²SCAN tends to overestimate a metal's moments, so they may be too large or spurious. The methods differ by over half on the largest moment, which is part of their spread.", "r²SCAN": 2.72, "PBEsol": 2.84, "RPBE": 2.32}, {"member": "1.47 nm, of Al19Ru19", "note": "It has moments in r²SCAN, unlike the bulk in these runs. r²SCAN tends to overestimate a metal's moments, so they may be too large or spurious. The methods differ by over half on the largest moment, which is part of their spread. In RPBE two starts ended in different states of the spins. ", "r²SCAN": 2.66, "PBEsol": 2.81, "RPBE": 2.3}, {"member": "1.84 nm, of Al30Ru30", "note": "It has moments in r²SCAN, unlike the bulk in these runs. r²SCAN tends to overestimate a metal's moments, so they may be too large or spurious. The methods differ by over half on the largest moment, which is part of their spread.", "r²SCAN": 2.64, "PBEsol": 2.78, "RPBE": 2.27}], "agreement": {"margin": 0.03, "all methods": {"on_each_member's_sign": {"agree": 7, "disagree": 0}, "on_each_pair's_order": {"agree": 11, "disagree": 0, "too_close_to_tell": 10}}, "PBEsol against r²SCAN": {"on_each_member's_sign": {"agree": 7, "disagree": 0}, "on_each_pair's_order": {"agree": 15, "disagree": 0, "too_close_to_tell": 6}, "mean_difference": 0.126, "mean_absolute_difference_as_percent_of_the_mean_size": 4.6, "mean_absolute_difference_in_changes_between_members_as_percent_of_their_mean_size": 22.9}, "RPBE against r²SCAN": {"on_each_member's_sign": {"agree": 7, "disagree": 0}, "on_each_pair's_order": {"agree": 11, "disagree": 0, "too_close_to_tell": 10}, "mean_difference": -0.406, "mean_absolute_difference_as_percent_of_the_mean_size": 14.8, "mean_absolute_difference_in_changes_between_members_as_percent_of_their_mean_size": 45.8}}}]}